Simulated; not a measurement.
{"material": "Cmcm ZrSi(001) on R3m GeTe(11-20)", "family": "metals on semiconductors and insulators", "design": {"substrate": "GeTe", "film": "ZrSi", "fit": 1}, "method": "One abrupt interface between two stoichiometric slabs in vacuum, at 0 K, with the film strained to the substrate. Indices are on the axes of each space group's standard setting. Each crystal was relaxed beforehand in r²SCAN+rVV10 in VASP. The learned potential PET-MAD ranked its faces and endings, and with D3 chose the arrangement, and but for magnetic metals and some other magnets set the film's thinning and inner displacements and each slab's far face, which DFT holds as they are. r²SCAN+rVV10 in our DFT code (PAW, 480 eV, dipole correction) relaxed up to 6 Å on each side of the interface, and the same atoms of each slab alone, for up to three pairs of endings. The values are those of the pair with the highest work of separation less the cost of its two cuts, which is the potential's less what the bare slabs gain in DFT. Band edges are those of the unstrained bulk crystals in HSE06, plus any spin–orbit shift, lined up by the atoms' potentials in each slab's middle, and followed to the interface along any field there. The spin–orbit shifts of GeTe are HSE06's own, on that build. They're how far the whole zone's edges move, against the mean potential, when the coupling is turned on.", "check_against_measurements": {"summary": "The barriers were compared with published measurements on 249 pairs, whatever face was measured and with a pair's two barriers related by its measured gap, and were 0.45 eV off for electrons and 0.53 for holes (root mean square), with the largest misses on wide gaps. Their differences between two substrates under one metal beat predicting none, though for electrons only narrowly without the gaps of over 5 eV, but those between two metals on one substrate didn't: they were 0.44 eV off against 0.38, though 70% of those measured at 0.2 eV or more had the right sign. The works were compared with those of 62 pairs, mostly from liquid drops on ceramics or glass and then raised by 28% (the median by which the solid metals' calculated surface energies exceed their liquids' measured surface tensions), and were 0.76 J/m² too high on average, most of all on nitrides, SiC and diamond, and their differences were worse than predicting none (1.04 against 0.54 J/m²). The dipole is unchecked. Where two metals' barriers were calculated to differ by 0.65 eV or more, the measured difference was typically a third of that, so a ranking of metals is the calculation's, and may not hold in real contacts. The 25 electron barriers that were calculated at 0.6 eV or less, with 1.5 eV or more for holes, were 0.5 eV too low on average. About a fifth of the library was added after this comparison: most of its magnets, ordered alloys and semimetals, every crystal of over 24 atoms, and those with Pr, Nd or a noble gas. Eleven electron barriers with those metals, seven of them Cr's, were then 0.77 eV off, or 0.43 without Cr on BN, which was 2.2 eV too low. Three more were stopped unfinished.", "properties": {"electron barrier": {"bar": "missed, with an error in a change of substrate of 0.63 eV, against a bar of 0.40 and 1.31 for predicting no change", "least_change_taken_as_resolved": "0.65 eV"}, "hole barrier": {"bar": "missed, with an error in a change of substrate of 0.80 eV, against a bar of 0.40 and 1.71 for predicting no change", "least_change_taken_as_resolved": "0.8 eV"}}, "failed": {"a barrier's change between two metals on one substrate": "an error of 0.44 eV, against a bar of 0.40 and 0.38 for predicting no change", "work of separation": "an error in a change of 1.04 J/m², against a bar of 0.45 and 0.54 for predicting no change"}}, "known_limit": "Against measurements of liquid metals on crystals with a gap, this method's works of separation did worse than predicting no change. They are those of ideal, clean faces, and can be many times the measured ones, above all on diamond, SiC and nitrides. Our DFT code often warns that a k-mesh, which is shifted off Γ, lacks the crystal's symmetry. For 107 bulk crystals with that warning, the HSE06 gaps were within 0.1 eV of VASP's. Its effect on the slabs is untested.", "warnings": ["Nothing tests how far the two crystals would react in time, or whether this interface could be grown. Other faces, endings or oxygen contents can give very different values."], "caution": "Some of these results are doubtful; see the notes after them.", "substrate": {"formula": "GeTe", "space_group": "R3m", "lattice_lengths_A": [4.177, 4.177, 10.751], "face": "(11-20)", "cells_in_the_ending": 1, "outer_planes_before_relaxing": "GeTe, GeTe at 2.1 Å", "on_the_relaxed_bare_face": "each element's outermost atom lies at a depth of 0.0 Å for Te and 0.2 Å for Ge", "hse06_gap_eV": 0.6, "r2scan_rvv10_gap_without_spin_orbit_coupling_eV": 0.55, "spin_orbit_coupling_included": true, "bare_ionisation_energy_eV": 4.65, "bare_electron_affinity_eV": 4.05}, "film": {"formula": "ZrSi", "space_group": "Cmcm", "lattice_lengths_A": [3.763, 9.933, 3.751], "face": "(001)", "cells_in_the_ending": 1, "outer_planes_before_relaxing": "ZrSi, ZrSi at 1.9 Å", "on_the_relaxed_bare_face": "each element's outermost atom lies at a depth of 0.0 Å for Si and 0.2 Å for Zr", "note": "The lattice lengths are the unstrained crystal's, and the bare levels the strained film's.", "bare_work_function_eV": 3.65}, "fit": "4 cells of ZrSi(001) on 3 of GeTe(11-20), with [100] along [1-102], in 77.8 Å² and 122 atoms; the film is strained by +4.2% and −0.2% in the plane and −0.8% along its normal", "values": {"electron_barrier_eV": 0.64, "hole_barrier_eV": -0.04, "work_of_separation_J_per_m2": 1.59, "shortest_distance_across_A": 2.37, "interface_dipole_eV": -1.04}, "standard_errors": {"electron_barrier_eV": 0.2, "hole_barrier_eV": 0.2, "interface_dipole_eV": 0.2}, "definitions": {"electron_barrier_eV": "The substrate's conduction edge less the Fermi level.", "hole_barrier_eV": "The Fermi level less the substrate's valence edge.", "work_of_separation_J_per_m2": "The energy to part the interface into two relaxed slabs, with the film still strained.", "shortest_distance_across_A": "The shortest distance between an atom of the substrate and one of the film.", "interface_dipole_eV": "How far joining raises the film's levels against the substrate's, from where a common vacuum level puts them.", "standard_errors": "Rough allowances for tied endings, a field in a slab, charge in r²SCAN's bands or a semimetal's gap on the k-mesh. They aren't statistical, and leave out the method's own error."}, "search": ["the learned potential PET-MAD, with D3's dispersion, relaxed 32 placings, and has a work of separation of 1.83 J/m² for this one", "GeTe ends, before relaxing and in one cell of its face, in GeTe, GeTe at 2.1 Å", "ZrSi ends, before relaxing and in one cell of its face, in ZrSi, ZrSi at 1.9 Å"], "other_endings": [], "bonding": "shortest distance across 2.37 Å (Si–Ge, the film's atom first); contacts within 1.17 times their covalent radii and 0.7 Å of both atoms' shortest: Si–Ge 5.1 per nm² at 2.37–2.54 Å, Si–Te 2.6 per nm² at 2.68–2.89 Å, Zr–Ge 10.3 per nm² at 2.80–3.07 Å, Zr–Te 6.4 per nm² at 2.95–3.29 Å", "structure": {"cell_A": [[4.6, 6.002, 0.0], [-8.358, 6.002, 0.0], [0.0, 0.0, 48.0]], "symbols": "Ge Te Ge Te Ge Te Ge Te Ge Te Ge Te Ge Te Ge Te Ge Te Ge Te Ge Te Ge Te Ge Te Ge Te Ge Te Ge Te Ge Te Ge Te Ge Te Ge Te Ge Te Ge Te Ge Te Ge Te Ge Te Ge Te Ge Te Ge Te Ge Te Ge Te Ge Te Ge Te Ge Te Zr Si Zr Si Zr Si Zr Si Zr Si Zr Si Zr Si Zr Si Zr Si Zr Si Zr Si Zr Si Zr Si Zr Si Zr Si Zr Si Zr Si Zr Si Zr Si Zr Si Zr Si Zr Si Zr Si Zr Si Zr Si Zr Si Zr Si Zr Si", "substrate_atoms": 66, "positions_from_the_learned_potential_A": [[-4.34, 6.07, 7.03], [0.07, 8.76, 6.76], [-1.96, 8.94, 8.64], [-6.56, 5.78, 8.84], [-4.13, 6.08, 11.11], [0.1, 8.8, 11.03], [-1.76, 8.99, 13.09], [-6.51, 5.79, 13.09], [-4.06, 5.99, 15.18], [0.11, 8.8, 15.18], [-1.76, 8.99, 17.27], [-6.51, 5.79, 17.27], [-4.06, 5.99, 19.36], [0.11, 8.8, 19.36], [-1.76, 8.99, 21.45], [-6.51, 5.79, 21.45], [-4.25, 5.98, 23.73], [0.1, 8.78, 23.49], [-1.92, 9.06, 25.53], [-6.49, 5.82, 25.67], [-4.93, 5.35, 28.92], [0.27, 8.69, 27.77], [4.3, 6.07, 7.03], [-4.25, 8.76, 6.76], [2.08, 2.94, 8.64], [2.08, 5.78, 8.84], [-0.09, 0.08, 11.11], [-4.22, 8.8, 11.03], [2.28, 2.99, 13.09], [2.13, 5.79, 13.09], [4.58, 5.99, 15.18], [-4.21, 8.8, 15.18], [2.28, 2.99, 17.27], [2.13, 5.79, 17.27], [4.58, 5.99, 19.36], [-4.21, 8.8, 19.36], [2.28, 2.99, 21.45], [2.13, 5.79, 21.45], [-8.32, 6.0, 23.62], [-4.17, 8.81, 23.65], [-5.94, 9.08, 25.83], [2.06, 5.83, 25.58], [2.93, 6.54, 28.93], [-3.93, 9.0, 27.81], [-0.02, 6.07, 7.03], [-0.21, 2.76, 6.76], [-2.24, 2.94, 8.64], [-2.24, 5.78, 8.84], [0.19, 6.08, 11.11], [-0.18, 2.79, 11.03], [-2.04, 2.99, 13.09], [-2.19, 5.79, 13.09], [0.26, 5.99, 15.18], [-0.17, 2.79, 15.18], [-2.04, 2.99, 17.27], [-2.19, 5.79, 17.27], [0.26, 5.99, 19.36], [-0.17, 2.79, 19.36], [-2.04, 2.99, 21.45], [-2.19, 5.79, 21.45], [0.08, 5.94, 23.57], [-0.17, 2.82, 23.55], [-2.17, 3.05, 25.48], [-2.17, 5.82, 25.67], [0.09, 5.6, 27.43], [-0.39, 2.99, 27.56], [-5.35, 7.88, 41.03], [-2.85, 6.12, 41.24], [-4.74, 5.15, 39.35], [-7.06, 6.8, 39.29], [-5.33, 7.87, 37.45], [-3.02, 6.24, 37.46], [-4.74, 5.16, 35.61], [-7.06, 6.8, 35.61], [-5.32, 7.88, 33.76], [-3.0, 6.22, 33.76], [-4.71, 5.18, 31.91], [-7.07, 6.78, 31.96], [-5.35, 7.88, 30.11], [-2.82, 6.23, 29.89], [-2.33, 3.38, 41.03], [0.18, 1.62, 41.24], [2.89, 6.65, 39.35], [0.57, 8.3, 39.29], [-2.3, 3.37, 37.45], [0.01, 1.74, 37.46], [2.89, 6.66, 35.61], [0.57, 8.3, 35.61], [-2.31, 3.38, 33.75], [0.0, 1.73, 33.78], [2.89, 6.68, 31.92], [0.58, 8.35, 31.89], [-2.33, 3.32, 29.95], [0.2, 1.75, 30.05], [-3.05, 10.88, 41.03], [-0.55, 9.12, 41.24], [-2.44, 8.15, 39.35], [-4.76, 9.8, 39.29], [-3.03, 10.87, 37.45], [-0.72, 9.24, 37.46], [-2.44, 8.16, 35.61], [-4.76, 9.8, 35.61], [-3.03, 10.87, 33.77], [-0.73, 9.24, 33.75], [-2.48, 8.13, 31.91], [-4.74, 9.83, 31.9], [-3.18, 10.99, 29.97], [-0.86, 9.23, 30.13], [-0.03, 6.38, 41.03], [2.48, 4.62, 41.24], [0.59, 3.65, 39.35], [-1.73, 5.3, 39.29], [0.0, 6.37, 37.45], [2.31, 4.74, 37.46], [0.59, 3.66, 35.61], [-1.73, 5.3, 35.61], [-0.01, 6.39, 33.74], [2.31, 4.74, 33.76], [0.55, 3.66, 31.96], [-1.72, 5.28, 31.83], [0.08, 6.5, 30.01], [2.2, 4.6, 30.08]], "relaxed_positions_A": [[-4.34, 6.07, 7.03], [0.07, 8.76, 6.76], [-1.96, 8.94, 8.64], [-6.56, 5.78, 8.84], [-4.13, 6.08, 11.11], [0.1, 8.8, 11.03], [-1.76, 8.99, 13.09], [-6.51, 5.79, 13.09], [-4.06, 5.99, 15.18], [0.11, 8.8, 15.18], [-1.76, 8.99, 17.27], [-6.51, 5.79, 17.27], [-4.06, 5.99, 19.36], [0.11, 8.8, 19.36], [-1.76, 8.99, 21.45], [-6.51, 5.79, 21.45], [-4.23, 5.99, 23.62], [0.12, 8.81, 23.48], [-1.89, 9.09, 25.46], [-6.48, 5.84, 25.6], [-5.03, 5.28, 28.94], [0.28, 8.82, 27.77], [4.3, 6.07, 7.03], [-4.25, 8.76, 6.76], [2.08, 2.94, 8.64], [2.08, 5.78, 8.84], [-0.09, 0.08, 11.11], [-4.22, 8.8, 11.03], [2.28, 2.99, 13.09], [2.13, 5.79, 13.09], [4.58, 5.99, 15.18], [-4.21, 8.8, 15.18], [2.28, 2.99, 17.27], [2.13, 5.79, 17.27], [4.58, 5.99, 19.36], [-4.21, 8.8, 19.36], [2.28, 2.99, 21.45], [2.13, 5.79, 21.45], [-8.32, 6.0, 23.58], [-4.17, 8.83, 23.62], [-5.92, 9.06, 25.82], [2.06, 5.81, 25.59], [2.89, 6.47, 28.94], [-3.92, 8.97, 27.78], [-0.02, 6.07, 7.03], [-0.21, 2.76, 6.76], [-2.24, 2.94, 8.64], [-2.24, 5.78, 8.84], [0.19, 6.08, 11.11], [-0.18, 2.79, 11.03], [-2.04, 2.99, 13.09], [-2.19, 5.79, 13.09], [0.26, 5.99, 15.18], [-0.17, 2.79, 15.18], [-2.04, 2.99, 17.27], [-2.19, 5.79, 17.27], [0.26, 5.99, 19.36], [-0.17, 2.79, 19.36], [-2.04, 2.99, 21.45], [-2.19, 5.79, 21.45], [0.11, 5.96, 23.54], [-0.13, 2.82, 23.51], [-2.13, 3.1, 25.42], [-2.2, 5.84, 25.66], [0.04, 5.55, 27.37], [-0.34, 2.94, 27.54], [-5.37, 7.83, 41.09], [-2.87, 6.06, 41.3], [-4.75, 5.09, 39.41], [-7.07, 6.74, 39.35], [-5.34, 7.82, 37.51], [-3.04, 6.18, 37.52], [-4.76, 5.1, 35.67], [-7.07, 6.74, 35.67], [-5.37, 7.84, 33.8], [-3.03, 6.17, 33.81], [-4.72, 5.11, 31.96], [-7.08, 6.72, 31.97], [-5.38, 7.85, 30.09], [-2.87, 6.18, 29.94], [-2.34, 3.32, 41.09], [0.16, 1.56, 41.3], [2.88, 6.6, 39.41], [0.56, 8.24, 39.35], [-2.31, 3.31, 37.51], [-0.01, 1.68, 37.52], [2.87, 6.6, 35.67], [0.56, 8.24, 35.67], [-2.34, 3.34, 33.79], [-0.01, 1.67, 33.83], [2.89, 6.6, 31.97], [0.58, 8.28, 31.91], [-2.31, 3.28, 30.0], [0.17, 1.69, 30.09], [-3.07, 10.83, 41.09], [-0.57, 9.06, 41.3], [-2.45, 8.1, 39.41], [-4.77, 9.74, 39.35], [-3.04, 10.82, 37.51], [-0.74, 9.18, 37.52], [-2.45, 8.1, 35.67], [-4.77, 9.74, 35.67], [-3.07, 10.82, 33.83], [-0.74, 9.19, 33.8], [-2.5, 8.07, 31.94], [-4.76, 9.76, 31.93], [-3.21, 10.93, 30.01], [-0.89, 9.17, 30.16], [-0.04, 6.32, 41.09], [2.46, 4.56, 41.3], [0.58, 3.59, 39.41], [-1.75, 5.24, 39.35], [-0.01, 6.32, 37.51], [2.29, 4.68, 37.52], [0.57, 3.6, 35.67], [-1.74, 5.24, 35.67], [-0.04, 6.34, 33.78], [2.29, 4.68, 33.82], [0.56, 3.59, 32.0], [-1.73, 5.23, 31.87], [0.02, 6.43, 30.03], [2.19, 4.53, 30.1]], "largest_force_eV_per_A": 0.04}, "notes_on_the_results": {"warnings": ["The Fermi level has reached r²SCAN's own valence band, whose carriers hold it back, so the barriers are less sure. The edges are read just behind the relaxed atoms.", "A negative barrier's size isn't reliable, since the edges were corrected after the charge had settled, and the k-mesh misses the band's extremum. It means that there is little or no barrier, and that the other is about the gap.", "The joined cell has rearranged, moving an atom of Ge in GeTe by 2.1 Å, and another search could end elsewhere.", "The crystals have begun to react or mix, and the values include that. These atoms have lost at least half of their shortest bonds to their own crystal, and are bonded to the other: 1 Ge of GeTe (from Te to Si) and 1 Te of GeTe (from Ge to Zr).", "The comparison with measurements had no search of the whole zone, and took every spin–orbit shift from r²SCAN, so it doesn't test how the edges of GeTe are found here."]}, "run_times": ["structure search with the learned potential PET-MAD and D3 (122 atoms): 220 s on 16 vCPUs (AMD EPYC).", "r²SCAN+rVV10 potentials and edges of a bulk crystal in our DFT code (2 atoms): 11 s on 16 vCPUs (AMD EPYC).", "HSE06 band edges of a bulk crystal in our DFT code (2 atoms): 11 s on 16 vCPUs (AMD EPYC).", "r²SCAN+rVV10 relaxation of a slab in our DFT code, 3 runs (56 to 122 atoms): 48 to 325 s each on 16 vCPUs (Intel Xeon).", "r²SCAN+rVV10 single point of a slab in our DFT code, 3 runs (56 to 122 atoms): 42 to 364 s each on 16 vCPUs (Intel Xeon).", "HSE06 band edges of GeTe, at listed points and over the zone, in our DFT code (2 atoms): 11 s on 16 vCPUs (AMD EPYC).", "HSE06 band edges of GeTe over the zone, without and with spin–orbit coupling, each started from r²SCAN, in our DFT code (2 atoms): 110 s on 16 vCPUs (Intel Xeon)."]}